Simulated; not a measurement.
{"formula": "Rb2LiBS3", "space_group": "C2", "property": "band gap", "method": {"name": "HSE06, without phonons or spin–orbit coupling, but for the values that name the coupling", "program": "dft", "known_error": "In our tests on crystals other than halides to which it gave 4 to 6 eV, HSE06 missed 14 measured band gaps by 0.4 eV on average, nearly always too narrow, and 28 edges of absorption by as much, either way."}, "notes": ["HSE06's band edges were sought on its k-mesh, at points where the ground state's bands lie at or near their edges, and where its own levels pointed to a narrower gap. So a place that symmetry doesn't fix is usually taken from those bands, and is only rough.", "Coordinates of k are in the reciprocal axes of the conventional cell."], "structure": {"cell": {"a": 10.69, "b": 7.491, "c": 9.067, "beta": 105.86}, "sites": [["Rb", "2a", 0, 0, 0], ["Rb", "2b", 0, 0.2115, 0.5], ["Rb", "4c", 0.1615, 0.7143, 0.691], ["Li", "4c", 0.1291, 0.4501, 0.9804], ["B", "4c", 0.161, 0.6787, 0.2281], ["S", "4c", 0.071, 0.468, 0.2257], ["S", "4c", 0.15, 0.8643, 0.3512], ["S", "4c", 0.2381, 0.1941, 0.907]], "relaxed_in": "r²SCAN+rVV10", "starting_structure": "a guess, made by putting other elements into another crystal's structure, and relaxing or resizing it with learned potentials"}, "values": {"band_gap_eV": 4.07, "gap_type": "indirect", "valence_top_at": "zone-boundary point k = (1, 0, 0)", "conduction_bottom_at": "near k = (0.03, 0.64, −0.07)", "least_direct_gap_eV": 4.13, "least_direct_gap_at": "near k = (0, 0.67, 0)", "band_gap_with_spin_orbit_eV": 4.06}, "ground_state": {"method": "r²SCAN+rVV10", "program": "dft", "energy_above_hull_meV_per_atom": 0, "band_gap_eV": 3.36, "magnetic_order": "none"}, "notes_on_the_results": {"notes": ["The gap with spin–orbit coupling is HSE06's, less the 0.01 eV that the coupling takes from the gap in r²SCAN on this structure."]}, "run_times": {"this_property": ["HSE06 single point with band energies (14 atoms, 18 k-points, bands at 5 k-points): 19 s on 16 vCPUs (AMD EPYC).", "r²SCAN single point (14 atoms, 30 k-points): 11 s on 4 vCPUs (Intel Xeon).", "r²SCAN single point (14 atoms, 128 k-points): 8 s on 16 vCPUs (AMD EPYC).", "r²SCAN single point with band energies (14 atoms, 30 k-points, bands at 77 k-points): 12 s on 16 vCPUs (AMD EPYC).", "r²SCAN single point with band energies, 2 runs (14 atoms, 30 k-points): 17 s (bands at 15 k-points) and 39 s (bands at 29 k-points) on 4 vCPUs.", "r²SCAN+SOC single point with band energies (14 atoms, 30 k-points, with a search for the band edges over many further k-points): 37 s on 16 vCPUs (AMD EPYC).", "Together these used 25 vCPU-minutes.", "Of these, the runs added for a study of the band edges with spin–orbit coupling (methods run: r²SCAN, r²SCAN+SOC) used 20 vCPU-minutes.", "A calculation may also rest on runs that weren't added for it."]}}